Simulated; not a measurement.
{"series": "Ordered monolayers: R = octyl; bare Ru(0001); 5.29 molecules per nm²", "what_changes": "the head", "about": "These values are gathered from the members' own records, and the series may have further members that aren't given here. A pair of members is compared in the methods that have both. The methods disagree on it if two put it in opposite orders, each by more than any stated margin, and it's otherwise too close to tell if one is within that margin. Signs are counted likewise. A percentage is null where the mean size is within the margin. Agreement between methods doesn't show that they're right.", "quantities": [{"quantity": "the energy of the equation, per molecule, in eV", "methods_and_checks": ["Plane-wave PAW DFT in VASP 6.6.1, at 0 K with no vibrations. rev-vdW-DF2 relaxed the structures, and r²SCAN+rVV10, optB88-vdW and BEEF-vdW are single points on those. These calculations missed our marks against measured monolayers, as their changes of work function are off by 69 to 87%, mostly too negative, and their energies are unchecked. A second, harder search of 55 random layers found a packing over 0.1 eV lower for 3 of them, by up to 0.3 eV (16%). It moved their changes of work function, which depend strongly on the packing, by about 0.14 eV (12%) on average, and by up to 1.6 eV."], "members": [{"member": "R–COOH → RCOO* + ½ H₂", "rev-vdW-DF2": -1.87, "r²SCAN+rVV10": -2.03, "optB88-vdW": -2.23, "BEEF-vdW": -1.42}, {"member": "R–OH → RO* + ½ H₂", "rev-vdW-DF2": -1.31, "r²SCAN+rVV10": -1.38, "optB88-vdW": -1.6, "BEEF-vdW": -0.81}, {"member": "R–SH → RS* + ½ H₂", "rev-vdW-DF2": -2.68, "r²SCAN+rVV10": -2.87, "optB88-vdW": -2.83, "BEEF-vdW": -2.01}], "agreement": {"margin": 0.1, "all methods": {"on_each_member's_sign": {"agree": 3, "disagree": 0}, "on_each_pair's_order": {"agree": 3, "disagree": 0}}, "r²SCAN+rVV10 against rev-vdW-DF2": {"on_each_member's_sign": {"agree": 3, "disagree": 0}, "on_each_pair's_order": {"agree": 3, "disagree": 0}, "mean_difference": -0.14, "mean_absolute_difference_as_percent_of_the_mean_size": 7.2, "mean_absolute_difference_in_changes_between_members_as_percent_of_their_mean_size": 8.8}, "optB88-vdW against rev-vdW-DF2": {"on_each_member's_sign": {"agree": 3, "disagree": 0}, "on_each_pair's_order": {"agree": 3, "disagree": 0}, "mean_difference": -0.267, "mean_absolute_difference_as_percent_of_the_mean_size": 13.7, "mean_absolute_difference_in_changes_between_members_as_percent_of_their_mean_size": 15.3}, "BEEF-vdW against rev-vdW-DF2": {"on_each_member's_sign": {"agree": 3, "disagree": 0}, "on_each_pair's_order": {"agree": 3, "disagree": 0}, "mean_difference": 0.54, "mean_absolute_difference_as_percent_of_the_mean_size": 27.6, "mean_absolute_difference_in_changes_between_members_as_percent_of_their_mean_size": 16.1}}}, {"quantity": "the change of work function, in eV", "methods_and_checks": ["Plane-wave PAW DFT in VASP 6.6.1, at 0 K with no vibrations. rev-vdW-DF2 relaxed the structures, and r²SCAN+rVV10, optB88-vdW and BEEF-vdW are single points on those. These calculations missed our marks against measured monolayers, as their changes of work function are off by 69 to 87%, mostly too negative, and their energies are unchecked. A second, harder search of 55 random layers found a packing over 0.1 eV lower for 3 of them, by up to 0.3 eV (16%). It moved their changes of work function, which depend strongly on the packing, by about 0.14 eV (12%) on average, and by up to 1.6 eV."], "members": [{"member": "R–COOH → RCOO* + ½ H₂", "rev-vdW-DF2": -1.84, "r²SCAN+rVV10": -1.84, "optB88-vdW": -1.79, "BEEF-vdW": -1.64}, {"member": "R–OH → RO* + ½ H₂", "rev-vdW-DF2": -2.2, "r²SCAN+rVV10": -2.14, "optB88-vdW": -2.16, "BEEF-vdW": -2.02}, {"member": "R–SH → RS* + ½ H₂", "rev-vdW-DF2": -2.46, "r²SCAN+rVV10": -2.44, "optB88-vdW": -2.42, "BEEF-vdW": -2.26}], "agreement": {"margin": 0.3, "all methods": {"on_each_member's_sign": {"agree": 3, "disagree": 0}, "on_each_pair's_order": {"agree": 1, "disagree": 0, "too_close_to_tell": 2}}, "r²SCAN+rVV10 against rev-vdW-DF2": {"on_each_member's_sign": {"agree": 3, "disagree": 0}, "on_each_pair's_order": {"agree": 1, "disagree": 0, "too_close_to_tell": 2}, "mean_difference": 0.0267, "mean_absolute_difference_as_percent_of_the_mean_size": 1.2, "mean_absolute_difference_in_changes_between_members_as_percent_of_their_mean_size": 9.7}, "optB88-vdW against rev-vdW-DF2": {"on_each_member's_sign": {"agree": 3, "disagree": 0}, "on_each_pair's_order": {"agree": 2, "disagree": 0, "too_close_to_tell": 1}, "mean_difference": 0.0433, "mean_absolute_difference_as_percent_of_the_mean_size": 2.0, "mean_absolute_difference_in_changes_between_members_as_percent_of_their_mean_size": 1.6}, "BEEF-vdW against rev-vdW-DF2": {"on_each_member's_sign": {"agree": 3, "disagree": 0}, "on_each_pair's_order": {"agree": 2, "disagree": 0, "too_close_to_tell": 1}, "mean_difference": 0.193, "mean_absolute_difference_as_percent_of_the_mean_size": 8.9, "mean_absolute_difference_in_changes_between_members_as_percent_of_their_mean_size": 3.2}}}]}